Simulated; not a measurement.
{"subject": "Segregation of Ni to the Σ3 (112)[1-10] symmetric tilt boundary of Cu (fcc)", "series": ["Guests at the Σ3 (112)[1-10] symmetric tilt boundary of Cu (fcc), in which the guest changes", "Ni at the grain boundaries of Cu (fcc), in which the boundary changes", "Ni at the Σ3 (112)[1-10] symmetric tilt boundary of fcc metals, in which the host changes"], "method": "Plane-wave PAW r²SCAN, at a cutoff of 480 eV, with no spin–orbit coupling, zero-point energy or entropy. The periodic cell has 232 sites and one guest for every 0.63 nm² of the boundary, 8.0 Å from its images. Its size is fixed, and its second boundary, whose atoms are held, is 21.3 Å away. The learned potential PET-MAD proposed forms at the boundary from 25 starts. r²SCAN relaxed 9 of those forms, mostly the likeliest to be lowest. The perfect crystal, in a cell of 108 sites, was searched likewise. The starts had the guest both on sites and in holes, and an atom that it replaces goes to the perfect crystal. A guest beside a vacancy wasn't tried, and a large one may lie lower there. Relaxations ran to 0.015 eV/Å, looser than the program's default, on 6 k-points with a Gaussian smearing of 0.25 eV. Each energy is a single point on 21 k-points, at a smearing of 0.15 eV, with a search for lower electronic states, extrapolated to no smearing. In those the program solves a few k-points and interpolates to the rest, which isn't its default, and the search's trials take a coarser mesh. The other cells' meshes are about as dense. The other methods are such single points on r²SCAN's lowest structures, scaled to their own volume of Cu: PBEsol (360 eV, lengths × 0.9964) and RPBE (360 eV, lengths × 1.0269). Neighbours are an element's atoms up to 1.25 times as far as its nearest. A segregation energy is a form's energy less that of the guest's lowest form in the perfect crystal, so a negative one means that the boundary binds it. Whether the guest would dissolve or precipitate isn't tested.", "known_errors": "In our tests on 14 cases in metals, twice the area moved the lowest segregation energy by 0.04 eV on average (6% of the mean size, and at most 0.20 eV), and the change in the work of separation by 0.05 eV on average (5% of the mean size, and at most 0.39 eV). Harder searches on other potentials found a form over 0.05 eV lower, in the bulk or at the boundary, in none of 40 random cases, and on the faces in 1 of 40.", "lab_check": "This sort missed its lab check, of segregation energies in metals. Differences between guests' enthalpies in one metal were off by 0.43 eV, or 139% of their measured size. The median of three of our higher-energy boundaries stood for a polycrystal. Ours is the lowest site's energy at 0 K, while a measurement is made hot, and averages over many sites.", "clean_boundary": {"method": "r²SCAN", "crystal": "fcc", "sigma": 3, "disorientation_deg": 60.0, "energy_J_m2": 0.657, "excess_volume_A": 0.1, "work_of_separation_J_m2": 2.94, "roomiest_hole_radius_A": 1.91, "roomiest_hole_radius_in_the_bulk_A": 1.79, "repeat_in_coincidence_cells": 1, "found_by": "A search of 1,000 trials on interatomic potentials, ranked by the learned PET-MAD, varied the grains' slide, the boundary's number of atoms and its repeat, at the crystal's composition. r²SCAN relaxed the lowest candidates, and this is the lowest of those that ended soundly, or the simplest that ties with it."}, "in_the_perfect_crystal": [{"form": "in place of Cu", "r²SCAN": {"site_without_the_guest": {"neighbours": "12 Cu at a mean 2.53 Å", "Voronoi_volume_A3": 11.4}, "guest_to_neighbours_A": {"Cu": [2.51, 2.51, 2.52, 2.52, 2.52, 2.52, 2.52, 2.52, 2.52, 2.52, 2.52, 2.52]}, "guest_Voronoi_volume_A3": 11.3, "largest_move_of_the_host_A": 0.01, "guest_Bader_charge_e": -0.08}}], "at_the_boundary": [{"form": "in place of Cu, 3.0 Å from the plane", "such_places_per_nm2": 6.39, "r²SCAN": {"site_without_the_guest": {"neighbours": "11 Cu at a mean 2.47 Å", "Voronoi_volume_A3": 11.0}, "guest_to_neighbours_A": {"Cu": [2.4, 2.41, 2.42, 2.42, 2.44, 2.45, 2.47, 2.48, 2.48, 2.52, 2.52]}, "guest_Voronoi_volume_A3": 10.8, "largest_move_of_the_host_A": 0.1, "guest_Bader_charge_e": -0.11, "segregation_energy_eV": -0.02}}, {"form": "in place of Cu, 2.0 Å from the plane", "such_places_per_nm2": 6.39, "r²SCAN": {"site_without_the_guest": {"neighbours": "12 Cu at a mean 2.52 Å", "Voronoi_volume_A3": 11.3}, "guest_to_neighbours_A": {"Cu": [2.47, 2.47, 2.47, 2.49, 2.49, 2.51, 2.52, 2.52, 2.52, 2.52, 2.52, 2.52]}, "guest_Voronoi_volume_A3": 11.1, "largest_move_of_the_host_A": 0.1, "guest_Bader_charge_e": -0.08, "segregation_energy_eV": 0.0}}, {"form": "in place of Cu, 0.9 Å from the plane (the tightest site)", "such_places_per_nm2": 6.39, "r²SCAN": {"site_without_the_guest": {"neighbours": "12 Cu at a mean 2.51 Å", "Voronoi_volume_A3": 11.0}, "guest_to_neighbours_A": {"Cu": [2.4, 2.41, 2.44, 2.44, 2.45, 2.45, 2.47, 2.47, 2.51, 2.52, 2.52, 2.87]}, "guest_Voronoi_volume_A3": 10.8, "largest_move_of_the_host_A": 0.1, "guest_Bader_charge_e": -0.12, "segregation_energy_eV": 0.0}}, {"form": "in place of Cu, 3.2 Å from the plane", "such_places_per_nm2": 6.39, "r²SCAN": {"site_without_the_guest": {"neighbours": "12 Cu at a mean 2.52 Å", "Voronoi_volume_A3": 11.3}, "guest_to_neighbours_A": {"Cu": [2.46, 2.46, 2.48, 2.48, 2.49, 2.49, 2.51, 2.52, 2.52, 2.52, 2.53, 2.67]}, "guest_Voronoi_volume_A3": 11.1, "largest_move_of_the_host_A": 0.09, "guest_Bader_charge_e": -0.1, "segregation_energy_eV": 0.0}}, {"form": "in place of Cu, 1.1 Å from the plane", "such_places_per_nm2": 6.39, "r²SCAN": {"site_without_the_guest": {"neighbours": "11 Cu at a mean 2.50 Å", "Voronoi_volume_A3": 11.6}, "guest_to_neighbours_A": {"Cu": [2.44, 2.44, 2.45, 2.45, 2.47, 2.5, 2.51, 2.52, 2.52, 2.53, 2.53]}, "guest_Voronoi_volume_A3": 11.4, "largest_move_of_the_host_A": 0.11, "guest_Bader_charge_e": -0.09, "segregation_energy_eV": 0.04}}, {"form": "in place of Cu, 2.5 Å from the plane", "such_places_per_nm2": 6.39, "r²SCAN": {"site_without_the_guest": {"neighbours": "11 Cu at a mean 2.51 Å", "Voronoi_volume_A3": 11.7}, "guest_to_neighbours_A": {"Cu": [2.4, 2.45, 2.47, 2.48, 2.48, 2.51, 2.51, 2.52, 2.52, 2.56, 2.56]}, "guest_Voronoi_volume_A3": 11.5, "largest_move_of_the_host_A": 0.11, "guest_Bader_charge_e": -0.08, "segregation_energy_eV": 0.05}}, {"form": "in place of Cu, 1.6 Å from the plane (the roomiest site)", "such_places_per_nm2": 6.39, "r²SCAN": {"site_without_the_guest": {"neighbours": "13 Cu at a mean 2.60 Å", "Voronoi_volume_A3": 12.1}, "guest_to_neighbours_A": {"Cu": [2.5, 2.5, 2.51, 2.51, 2.55, 2.55, 2.56, 2.56, 2.6, 2.61, 2.67, 2.75, 2.75]}, "guest_Voronoi_volume_A3": 11.8, "largest_move_of_the_host_A": 0.12, "guest_Bader_charge_e": -0.06, "segregation_energy_eV": 0.09}}], "lowest_form": {"segregation_energy_eV": {"r²SCAN": -0.02, "PBEsol": -0.01, "RPBE": -0.02}, "agreement": "In r²SCAN, PBEsol and RPBE the value is within 0.05 eV of zero."}, "cohesion": {"method": "The cell is parted at the weakest cut that was found for the clean boundary (others may be as weak) by 13 Å of vacuum, with a dipole correction, and relaxed. The change in the work of separation is the guest's energy on the faces less that in its lowest form at the boundary (Rice and Wang's measure), so a positive one strengthens it and a negative one embrittles it. This is ideal brittle parting, with no plasticity, and it matters only as far as the guest gathers there. r²SCAN relaxed 3 of the potential's forms on the faces.", "lab_check": "This sort passed its lab check, of the sign of a guest's effect on cohesion in metals. Most of those measurements are loose, and the size of the change is unchecked.", "with_the_guest_in_its_lowest_form_on_or_just_under_either_face": {"form": "in place of Cu, 2.0 Å beneath the outermost plane of a face", "r²SCAN": {"site_without_the_guest": {"neighbours": "12 Cu at a mean 2.52 Å", "Voronoi_volume_A3": 11.2}, "guest_to_neighbours_A": {"Cu": [2.41, 2.41, 2.48, 2.51, 2.51, 2.52, 2.52, 2.52, 2.52, 2.53, 2.54, 2.54]}, "guest_Voronoi_volume_A3": 11.1, "largest_move_of_the_host_A": 0.06, "guest_Bader_charge_e": -0.07, "change_in_work_function_eV": -0.01, "segregation_energy_eV": -0.01}, "change_in_work_of_separation_eV_per_guest": {"r²SCAN": 0.01, "PBEsol": 0.01, "RPBE": 0.01}, "at_this_coverage": {"r²SCAN": {"J_m2": 0.0, "percent_of_the_clean_work": 0.1}}, "agreement": "In r²SCAN, PBEsol and RPBE the value is within 0.05 eV of zero."}, "with_the_guest_left_where_that_cut_finds_it": "That cut misses the guest, which stays 2.8 Å under a face."}, "structure": {"about": "The lowest form at the boundary, relaxed in r²SCAN, in Å, from the guest outwards. The boundary is normal to z.", "cell": [[5.057, 6.193, 0.0], [-5.057, 6.193, 0.0], [0.0, 0.0, 42.538]], "atoms": "Ni 0.00 0.00 0.00; Cu -1.26 0.35 -2.02; Cu 1.26 0.35 -2.02; Cu 1.26 -0.10 2.07; Cu -1.26 -0.10 2.07; Cu 1.25 2.08 0.27; Cu -1.26 2.08 0.27; Cu 0.00 -2.13 1.24; Cu 1.26 -1.92 -0.93; Cu -1.26 -1.92 -0.93; Cu 2.52 0.00 0.01; Cu -2.52 0.00 0.01; Cu 0.00 2.45 -2.09; Cu 0.00 1.97 2.59; Cu 0.00 -1.51 -3.09; Cu 2.53 -2.15 1.25; Cu -2.53 -2.15 1.25; Cu 2.53 2.45 -2.09; Cu -2.53 2.45 -2.10; Cu 2.53 1.97 2.59; Cu -2.53 1.97 2.59; Cu 0.00 0.84 -4.06; Cu 0.00 -0.12 4.20; Cu 0.00 4.04 1.25; Cu 1.26 -2.19 3.43; Cu -1.26 -2.19 3.43; Cu -2.52 -1.51 -3.09; Cu 2.53 -1.51 -3.09; Cu 0.00 -3.74 -2.10; Cu 1.26 -4.10 0.26; Cu -1.27 -4.10 0.26; Cu -3.79 0.35 -2.02; Cu 3.79 0.35 -2.02; Cu 3.79 -0.10 2.07; Cu -3.79 -0.10 2.07; Cu 1.27 4.26 -0.93; Cu -1.27 4.26 -0.93; Cu -2.52 0.84 -4.06; Cu 2.53 0.84 -4.06; Cu -2.53 -0.12 4.20; Cu 2.53 -0.12 4.20; Cu 0.00 -4.22 2.58; Cu -1.26 1.94 4.84; Cu 1.27 1.94 4.84; Cu 1.26 4.00 3.44; Cu -1.27 4.00 3.44; Cu -1.26 2.97 -4.51; Cu 1.27 2.97 -4.51; Cu 0.00 4.68 -3.09; Cu 0.00 -1.20 -5.48; Cu -1.26 -3.22 -4.51; Cu 1.27 -3.22 -4.51; Cu 0.00 -2.20 5.62; Cu -2.53 -1.20 -5.48; Cu 2.53 -1.20 -5.48; Cu 0.00 -6.19 0.01; Cu -1.26 0.88 -6.19; Cu 1.27 0.88 -6.19; Cu -1.26 -0.13 6.36; Cu 1.27 -0.13 6.36; Cu -2.53 -2.20 5.62; Cu 2.53 -2.20 5.62; Cu -1.26 -4.25 4.84; Cu 1.27 -4.25 4.84; Cu 0.00 -5.35 -4.07; Cu 0.00 4.00 5.62; Cu -3.79 0.88 -6.19; Cu 3.80 0.88 -6.19; Cu 0.00 1.93 7.06; Cu 0.00 6.07 4.20; Cu -3.79 -0.13 6.36; Cu 3.80 -0.13 6.36; Cu 0.00 4.99 -5.48; Cu 0.00 2.93 -6.81; Cu 0.00 -3.26 -6.81; Cu -2.52 1.93 7.05; Cu 2.53 1.93 7.05; Cu -2.53 2.93 -6.81; Cu 2.53 2.93 -6.81; Cu -1.26 -1.21 -7.64; Cu 1.27 -1.21 -7.64; Cu -1.26 -2.20 7.81; Cu 1.27 -2.20 7.81; Cu 0.00 -4.26 7.05; Cu 0.00 0.86 -8.35; Cu 0.01 -0.13 8.54; Cu -3.79 -1.21 -7.64; Cu 3.80 -1.21 -7.64; Cu -2.52 0.86 -8.35; Cu 2.53 0.86 -8.35; Cu -1.26 4.00 7.81; Cu 1.27 4.00 7.81; Cu -2.52 -0.13 8.54; Cu 2.53 -0.13 8.54; Cu -1.26 1.93 9.25; Cu 1.27 1.93 9.25; Cu -1.26 2.92 -9.04; Cu 1.27 2.92 -9.04; Cu -1.26 -3.27 -9.04; Cu 1.27 -3.27 -9.04; Cu 0.01 -1.21 -9.82; Cu 0.00 -5.33 -8.35; Cu -2.52 -1.21 -9.82; Cu 2.53 -1.21 -9.82; Cu 0.01 -2.20 10.01; Cu -1.26 -4.26 9.25; Cu 1.27 -4.26 9.25; Cu 0.01 6.06 8.54; Cu -2.52 -2.20 10.01; Cu 2.54 -2.20 10.01; Cu -1.26 0.85 -10.53; Cu 1.27 0.85 -10.53; Cu 0.01 3.99 10.01; Cu -1.26 -0.14 10.73; Cu 1.27 -0.14 10.73; Cu 0.01 4.98 -9.82; Cu -3.79 0.85 -10.53; Cu 3.80 0.85 -10.53; Cu -3.78 -0.14 10.73; Cu 3.80 -0.14 10.73; Cu 0.01 1.93 11.44; Cu 0.01 2.91 -11.25; Cu 0.01 -3.28 -11.25; Cu -2.52 1.93 11.44; Cu 2.54 1.93 11.44; Cu -2.52 2.91 -11.25; Cu 2.54 2.91 -11.25; Cu -1.26 -1.22 -12.01; Cu 1.27 -1.22 -12.01; Cu 0.01 -4.26 11.44; Cu -1.25 -2.20 12.22; Cu 1.27 -2.20 12.22; Cu -3.79 -1.22 -12.01; Cu 3.80 -1.22 -12.01; Cu 0.01 0.84 -12.72; Cu 0.01 -0.14 12.91; Cu -1.25 3.99 12.22; Cu 1.27 3.99 12.22; Cu -2.52 0.84 -12.72; Cu 2.54 0.84 -12.72; Cu -2.52 -0.14 12.91; Cu 2.54 -0.14 12.91; Cu 0.01 -5.35 -12.72; Cu -1.25 1.93 13.62; Cu 1.28 1.93 13.62; Cu -1.25 2.91 -13.45; Cu 1.27 2.91 -13.45; Cu -1.25 -3.29 -13.45; Cu 1.27 -3.29 -13.45; Cu 0.01 6.05 12.91; Cu 0.01 -1.23 -14.20; Cu -1.25 -4.27 13.62; Cu 1.28 -4.27 13.62; Cu -2.52 -1.23 -14.20; Cu 2.54 -1.23 -14.20; Cu 0.01 -2.21 14.45; Cu -2.52 -2.21 14.45; Cu 2.54 -2.21 14.45; Cu -1.25 0.83 -14.90; Cu 1.27 0.83 -14.90; Cu 0.01 3.99 14.45; Cu 0.01 4.97 -14.20; Cu -1.25 -0.15 15.07; Cu 1.28 -0.15 15.07; Cu -3.78 0.83 -14.90; Cu 3.80 0.83 -14.90; Cu -3.78 -0.15 15.07; Cu 3.81 -0.15 15.07; Cu 0.01 1.93 15.78; Cu 0.01 2.90 -15.64; Cu 0.01 -3.29 -15.64; Cu -2.51 1.93 15.78; Cu 2.54 1.93 15.78; Cu -2.52 2.90 -15.64; Cu 2.54 2.90 -15.64; Cu 0.01 -4.27 15.78; Cu -1.25 -1.24 -16.42; Cu 1.28 -1.24 -16.42; Cu -3.78 -1.24 -16.42; Cu 3.80 -1.24 -16.42; Cu -1.25 -2.24 16.75; Cu 1.28 -2.24 16.75; Cu 0.01 0.82 -17.06; Cu 0.01 -0.12 17.20; Cu -1.25 3.95 16.75; Cu 1.28 3.95 16.75; Cu -2.52 0.82 -17.06; Cu 2.54 0.82 -17.06; Cu -2.52 -0.12 17.20; Cu 2.54 -0.12 17.20; Cu 0.01 -5.37 -17.06; Cu -1.25 2.89 -17.82; Cu 1.28 2.89 -17.82; Cu -1.25 -3.30 -17.82; Cu 1.28 -3.30 -17.82; Cu 0.01 6.08 17.20; Cu 0.01 2.25 18.17; Cu -2.52 2.25 18.17; Cu 2.54 2.25 18.17; Cu 0.01 -3.95 18.17; Cu 0.01 -1.26 -18.66; Cu -2.51 -1.26 -18.66; Cu 2.54 -1.26 -18.66; Cu -1.25 0.80 -19.19; Cu 1.28 0.80 -19.19; Cu 0.01 -1.72 19.18; Cu -1.25 0.38 19.23; Cu 1.28 0.38 19.23; Cu 0.01 4.93 -18.67; Cu -2.52 -1.72 19.18; Cu 2.54 -1.72 19.18; Cu -3.78 0.80 -19.19; Cu 3.81 0.80 -19.19; Cu -3.78 0.38 19.23; Cu 3.81 0.38 19.23; Cu 0.01 4.47 19.18; Cu 0.02 2.85 -20.01; Cu 0.02 -3.34 -20.01; Cu -2.51 2.85 -20.01; Cu 2.54 2.85 -20.01; Cu -1.25 2.65 20.34; Cu 1.28 2.65 20.34; Cu -1.25 -3.54 20.34; Cu 1.28 -3.54 20.34; Cu -1.25 -1.38 -20.99; Cu 1.28 -1.38 -20.99; Cu 0.01 0.71 21.27; Cu -3.78 -1.38 -20.99; Cu 3.81 -1.38 -20.99; Cu -2.51 0.71 21.27; Cu 2.54 0.71 21.27; Cu 0.01 -5.49 21.27"}, "run_times": ["relaxations with the learned potential PET-MAD, which propose the guest's sites, 3 runs (108 to 232 atoms): 90 to 205 s each on 16 vCPUs (AMD EPYC, Intel Xeon).", "r²SCAN relaxation, 4 runs (108 to 109 atoms): 104 to 298 s each on 8 vCPUs (AMD EPYC).", "r²SCAN single point, with a search for lower electronic states, in the DFT code, 11 runs (108 to 232 atoms): 27 to 170 s each on one H200.", "PBEsol stresses of the perfect crystal, for its lattice, in the DFT code (1 atoms): 4 s on 16 vCPUs (AMD EPYC).", "PBEsol single point, with a search for lower electronic states, in the DFT code, 2 runs (108 atoms): 322 to 393 s each on 8 vCPUs (AMD EPYC).", "RPBE stresses of the perfect crystal, for its lattice, in the DFT code (1 atoms): 5 s on 16 vCPUs (AMD EPYC).", "RPBE single point, with a search for lower electronic states, in the DFT code, 2 runs (108 atoms): 355 to 446 s each on 8 vCPUs (AMD EPYC).", "r²SCAN relaxation, 7 runs (232 atoms): 15 to 41 s each on one H200.", "r²SCAN relaxation, 7 runs (232 atoms): 476 to 1,037 s each on 32 vCPUs (AMD EPYC).", "PBEsol single point, with a search for lower electronic states, in the DFT code, 3 runs (232 atoms): 52 to 55 s each on one H200.", "RPBE single point, with a search for lower electronic states, in the DFT code, 3 runs (232 atoms): 40 to 62 s each on one H200.", "r²SCAN relaxation, in which at least one calculation stopped for want of memory: 1,146 s on 32 vCPUs (AMD EPYC).", "r²SCAN relaxation, 2 runs (232 atoms): 32 to 48 s each on one H100.", "r²SCAN single point, with a search for lower electronic states, in the DFT code, 2 runs (232 atoms): 110 s each on one H100.", "PBEsol single point, with a search for lower electronic states, in the DFT code, 2 runs (232 atoms): 62 to 64 s each on one H100.", "RPBE single point, with a search for lower electronic states, in the DFT code, 2 runs (232 atoms): 71 to 75 s each on one H100."]}